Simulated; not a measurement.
{"property": "nucleation of a metal on a surface: a small cluster, flat against heaped", "metal": "Ta", "atoms": 2, "substrate": "bare θ-TaN(0001), ending in Ta", "series": ["Ta clusters on bare θ-TaN(0001), ending in Ta, by the number of atoms", "Clusters of 2 atoms on bare θ-TaN(0001), ending in Ta, by the metal", "Clusters of 2 Ta atoms, by the substrate"], "slab": "The slab was cut from the bulk crystal, with 7 atomic layers, and Ta outermost on both sides. The lowest 3 are held at the bulk's places. Its cell has 84 atoms. θ-TaN has the structure of WC, and isn't the usual hexagonal phase, ε. Barrier films are mostly cubic or amorphous.", "method": "Plane-wave PAW DFT, with a dipole correction, a 3×3 k-mesh and 0.15 eV of Gaussian smearing, from which the energies are extrapolated to none. PBEsol (cutoff 510 eV) chose the structures. r²SCAN+rVV10 (510 eV) and RPBE (510 eV) relaxed those again wherever they give a value, with no wider search. All are on r²SCAN+rVV10's lattice. In the DFT code each final energy had a search for lower electronic states with collinear spins, which doesn't try every magnetic order. There is no spin–orbit, zero-point or thermal term, and no vibrations were calculated. The free atom is in each method's lowest state, which needn't be the real atom's.", "search": "The learned potentials PET-MAD-S v1.6.0 and PET-OMat-S v1.0.0 (with D3) and a third one relaxed 350 random, grown and altered starts, and any that split or came within 4.3 Å of its periodic image was dropped. PBEsol at 450 eV on a 2×2 k-mesh shifted off Γ began to relax 3 of their low structures, and went on with 2, of which 1 had the full settings. A potential also chose some of the relaxations' steps, but every structure here ends on DFT's own forces (at most 0.06 eV/Å, or 0.08 in the other relaxed methods).", "definitions": "A cluster is heaped if an atom sits on top of others, or stands over 1.2 Å above one and clearly further from the slab, so an upright one counts. Any other is called flat, and can be tilted, puckered or even three-dimensional. Either may be a saddle. One under which a bond of the slab has parted counts apart, as reacted. Reactions, alloying and defects weren't searched for. But for their difference, the energies are of the lower of flat and heaped, and a positive binding is a gain.", "known_errors": "This method missed our own marks against measurements. In r²SCAN+rVV10, dimers' binding on metals had a median error of 47% (0.09 eV; always guessing the measured median gives 34%), too strong in 6 of 14, with the right sign in 10 of 11 changes over 0.1 eV. Lone atoms' binding, nearly all on metals, had a median error of 26% (0.53 eV; always guessing the measured median gives 15%), too strong in 21 of 26, with the right sign in 48 of 62 changes over 0.1 eV. Whether the flat cluster of six is the lower gave the observed wetting in 50 of 59 pairs, and wrongly said 'wets' in 9 and 'does not wet' in 0, while guessing that metals alone are wetted gets 50. No nitride, silica or passivated face was among these. A search of twice the effort from another seed, on 25 random pairs of this sort, ended over 0.1 eV lower for 8 of 129 structures and as much higher for 1 (by at most 1.2 eV, or 11% of that one's binding against free atoms). It found 6 forms that the first hadn't, and missed 3. With a denser mesh (and a metal one layer thicker) or a wider sheet, the binding per atom of 12 clusters of four against free atoms moved by at most 0.09 eV (2%). Heaped less flat moved by at most 0.11 eV (10% of its mean size), but for one case whose new search missed the lowest heap, by 2.0 eV.", "doubts": ["Some of these results are doubtful; see the notes after them."], "energies_eV": {"binding per atom, against lone adatoms": {"PBEsol": 0.58, "r²SCAN+rVV10": 0.33, "RPBE": 0.44}, "binding of the last atom, against a lone adatom": {"PBEsol": 1.16, "r²SCAN+rVV10": 0.65, "RPBE": 0.87}, "energy per atom over the bulk metal": {"PBEsol": 1.0, "r²SCAN+rVV10": 0.93, "RPBE": 0.86}, "binding per atom, against free atoms": {"PBEsol": 7.93, "r²SCAN+rVV10": 7.38, "RPBE": 6.62}}, "agreement_on_the_sign": {"binding per atom, against lone adatoms": "all 3 methods agree"}, "forms_not_found": {"heaped": "The potentials' search gave no heaped structure, so DFT tried none."}, "structures_in_PBEsol": {"surface_cell_ang": [[10.15, 0.0], [-5.07, 8.79]], "flat": {"shape": "a line", "raised_atoms": 0, "distances_between_neighbours_ang": [2.42], "each_atom's_nearest_in_the_slab_ang": ["Ta 2.54, Ta 2.87, Ta 2.88", "Ta 2.58, Ta 2.78, Ta 2.79"], "heights_over_the_clean_slab's_highest_atom_but_H_ang": [2.14, 2.09], "largest_move_of_a_slab_atom_but_H_ang": 0.07, "bader_charge_e": -0.33, "atoms'_Hirshfeld_moments_muB": [0.0, 0.0], "moment_of_the_cell_muB": 0.0, "work_function_eV": 3.76, "binding_within_the_cluster_lifted_off_and_frozen_eV": 4.86, "binding_of_that_frozen_cluster_to_the_slab_eV": 11.0, "distance_to_its_periodic_image_ang": 7.7, "atoms_from_its_middle_ang": ["Ta 1.21 0.00 0.03", "Ta -1.21 0.00 -0.03"], "nearest_slab_atoms_ang": ["Ta 2.49 -0.01 -2.17", "Ta -2.67 -0.01 -2.16", "Ta -0.05 1.46 -2.09", "Ta -0.05 -1.47 -2.09"]}}, "lone_adatom": {"binding_against_the_free_atom_eV": {"PBEsol": 7.35, "r²SCAN+rVV10": 7.05, "RPBE": 6.18}, "in_PBEsol": {"each_atom's_nearest_in_the_slab_ang": ["Ta 2.65, Ta 2.65, Ta 2.66"], "heights_over_the_clean_slab's_highest_atom_but_H_ang": [1.98], "largest_move_of_a_slab_atom_but_H_ang": 0.05, "bader_charge_e": -0.17, "atoms'_Hirshfeld_moments_muB": [0.8], "moment_of_the_cell_muB": 0.9, "work_function_eV": 4.27}}, "free_atom's_unpaired_electrons": {"PBEsol": 3.0, "r²SCAN+rVV10": 3.0, "RPBE": 3.0}, "bulk_metal_cohesive_energy_eV": {"PBEsol": 8.93, "r²SCAN+rVV10": 8.3, "RPBE": 7.48}, "clean_slab_in_PBEsol": {"work_function_eV": 5.13}, "notes_on_the_results": {"doubts": ["The program questioned the state or energy of the lone adatom in r²SCAN+rVV10 (unconfirmed_state), the flat cluster in r²SCAN+rVV10 (unconfirmed_state) and the clean slab in r²SCAN+rVV10 (lower_energy_magnetic_state, unconfirmed_state).", "The clean slab is magnetic in r²SCAN+rVV10, which may be an artefact, and the energies there include whatever of that magnetism the metal quenches."]}, "run_times": ["relaxations with a learned potential, and not DFT, 5 runs (85 to 86 atoms): 1 to 11 s each on one shared H100.", "search for a cluster's structures on the learned potential PET-MAD-S v1.6.0, 2 runs (85 to 86 atoms): 164 to 656 s each on 8 vCPUs (AMD EPYC).", "search for a cluster's structures on the learned potential PET-OMat-S v1.0.0, 2 runs (85 to 86 atoms): 104 to 490 s each on 8 vCPUs (AMD EPYC).", "PBEsol points of a first look at a cluster, in the DFT code, 3 runs (85 to 86 atoms): 103 to 169 s each on 8 vCPUs (AMD EPYC, AMD EPYC 9755, Intel Xeon).", "PBEsol points of a first look at a cluster (first steps chosen on PET-MAD-S v1.6.0, corrected to them), in the DFT code, 5 runs (85 to 86 atoms): 143 to 315 s each on 8 vCPUs (AMD EPYC, Intel Xeon).", "PBEsol points that relax a cluster (first steps chosen on PET-MAD-S v1.6.0, corrected to them), in the DFT code, 3 runs (85 to 86 atoms): 198 to 1,133 s each on 8 vCPUs (AMD EPYC, Intel Xeon).", "PBEsol points that relax a cluster, with the search for lower states (first steps chosen on PET-MAD-S v1.6.0, corrected to them), in the DFT code, 2 runs (85 to 86 atoms): 755 to 3,828 s each on 16 vCPUs (AMD EPYC, Intel Xeon).", "r²SCAN+rVV10 points that relax a cluster, with the search for lower states (first steps chosen on PET-MAD-S v1.6.0, corrected to them), in the DFT code, 2 runs (85 to 86 atoms): 5,119 to 8,046 s each on 16 vCPUs (AMD EPYC, Intel Xeon 6975P-C).", "RPBE points that relax a cluster, with the search for lower states (first steps chosen on PET-MAD-S v1.6.0, corrected to them), in the DFT code, 2 runs (85 to 86 atoms): 694 to 849 s each on 16 vCPUs (AMD EPYC).", "PBEsol single points of a cluster lifted off its slab, with the search for lower states, in the DFT code (2 atoms): 82 s on 8 vCPUs (Intel Xeon).", "r²SCAN+rVV10 relaxation of a clean slab (84 atoms): 3,767 s on 16 vCPUs (AMD EPYC).", "PBEsol relaxation of a clean slab, 2 runs (84 atoms): 87 to 429 s each on 16 vCPUs (AMD EPYC).", "test of whether clusters break a slab's bonds, on the learned potential PET-MAD-S v1.6.0 (88 atoms): 187 s on 4 vCPUs (AMD EPYC).", "test of whether clusters break a slab's bonds, on the learned potential PET-OMat-S v1.0.0 (88 atoms): 165 s on 4 vCPUs (AMD EPYC).", "drawing of a cluster's random starts, 14 runs (85 to 90 atoms): 2 to 3 s each on 4 vCPUs (AMD EPYC).", "PBEsol points of a first look at a cluster (first steps chosen on PET-OMat-S v1.0.0, corrected to them), in the DFT code (85 atoms): 264 s on 8 vCPUs (Intel Xeon).", "RPBE relaxation of a clean slab, 2 runs (84 atoms): 118 to 482 s each on 16 vCPUs (AMD EPYC).", "PBEsol single point of a clean slab, with the search for lower states, in the DFT code (84 atoms): 392 s on 16 vCPUs (AMD EPYC).", "PBEsol states of a free atom in the DFT code (1 atoms): 22 s on 8 vCPUs (AMD EPYC).", "PBEsol relaxation of a bulk metal in the DFT code (1 atoms): 12 s on 8 vCPUs (AMD EPYC).", "r²SCAN+rVV10 single point of a clean slab, with the search for lower states, in the DFT code (84 atoms): 2,877 s on 16 vCPUs (AMD EPYC).", "r²SCAN+rVV10 states of a free atom in the DFT code (1 atoms): 64 s on 8 vCPUs (AMD EPYC).", "r²SCAN+rVV10 relaxation of a bulk metal in the DFT code (1 atoms): 15 s on 8 vCPUs (AMD EPYC).", "RPBE single point of a clean slab, with the search for lower states, in the DFT code (84 atoms): 492 s on 16 vCPUs (AMD EPYC).", "RPBE states of a free atom in the DFT code (1 atoms): 22 s on 8 vCPUs (AMD EPYC).", "RPBE relaxation of a bulk metal in the DFT code (1 atoms): 14 s on 8 vCPUs (AMD EPYC)."]}